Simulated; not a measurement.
{"material": "Pna2₁ BeSiN₂(120) on Pnnm InS(010)", "family": "junctions of semiconductors and insulators", "design": {"substrate": "InS", "film": "BeSiN2", "fit": 1}, "method": "One abrupt interface between two stoichiometric slabs in vacuum, at 0 K, with the film strained to the substrate. Indices are on the axes of each space group's standard setting. Each crystal was relaxed beforehand in r²SCAN+rVV10 in VASP. The learned potential PET-MAD ranked its faces and endings, and with D3 chose the arrangement, and but for magnetic metals and some other magnets set the film's thinning and inner displacements and each slab's far face, which DFT holds as they are. r²SCAN+rVV10 in our DFT code (PAW, 480 eV, dipole correction) relaxed up to 6 Å on each side of the interface, and the same atoms of each slab alone, for up to three pairs of endings. The values are those of the pair with the highest work of separation less the cost of its two cuts, which is the potential's less what the bare slabs gain in DFT. Band edges are those of the unstrained bulk crystals in HSE06, plus any spin–orbit shift from r²SCAN in VASP, lined up by the atoms' potentials in each slab's middle, and followed to the interface along any field there.", "check_against_measurements": {"summary": "The valence offsets were compared with published measurements on 103 pairs, whatever face was measured, and the conduction offsets on 40, many of them derived from measured gaps. They were 0.91 and 0.93 eV off (root mean square). Half of the valence offsets were within 0.38 eV, but 19 missed by over 1 eV, and the worst by 3.9 eV. Sorted afterwards, those with a face that is said to be made neutral by a partly filled plane, or with a warning of a field, did no better than predicting no change, and those with a gap of over 6 eV were about 1.2 eV off. The work and the dipole are unchecked. About a fifth of the library was added after this comparison: most of its magnets, ordered alloys and semimetals, every crystal of over 24 atoms, and those with Pr, Nd or a noble gas.", "properties": {"valence offset": {"bar": "missed, with a mean error in a change of 0.92 eV, against a bar of 0.35 and 1.76 for predicting no change", "least_change_taken_as_resolved": "0.95 eV"}, "conduction offset": {"bar": "missed, with a mean error in a change of 0.70 eV, against a bar of 0.35 and 1.42 for predicting no change", "least_change_taken_as_resolved": "0.95 eV"}}}, "warnings": ["Nothing tests how far the two crystals would react in time, or whether this interface could be grown. Other faces, endings or oxygen contents can give very different values."], "caution": "Some of these results are doubtful; see the notes after them.", "substrate": {"formula": "InS", "space_group": "Pnnm", "lattice_lengths_A": [4.488, 10.7, 3.954], "face": "(010)", "cells_in_the_ending": 1, "outer_planes_before_relaxing": "S, In at 0.4 Å, In at 2.9 Å", "on_the_relaxed_bare_face": "each element's outermost atom lies at a depth of 0.0 Å for S and 1.0 Å for In", "hse06_gap_eV": 1.89, "r2scan_rvv10_gap_without_spin_orbit_coupling_eV": 1.48, "spin_orbit_coupling_included": true, "bare_ionisation_energy_eV": 6.91, "bare_electron_affinity_eV": 5.02}, "film": {"formula": "BeSiN2", "space_group": "Pna2_1", "lattice_lengths_A": [4.969, 5.739, 4.672], "face": "(120)", "cells_in_the_ending": 1, "outer_planes_before_relaxing": "Be₂Si₂N₄, Be₂Si₂N₄ at 0.9 Å, Be₂Si₂N₄ at 2.5 Å", "on_the_relaxed_bare_face": "each element's outermost atom lies at a depth of 0.0 Å for N, 0.3 Å for Si and 0.3 Å for Be", "note": "The lattice lengths are the unstrained crystal's, and the bare levels the strained film's.", "hse06_gap_eV": 6.5, "r2scan_rvv10_gap_without_spin_orbit_coupling_eV": 5.76, "spin_orbit_coupling_included": false, "bare_ionisation_energy_eV": 7.54, "bare_electron_affinity_eV": 1.04}, "fit": "1 cell of BeSiN₂(120) on 3 of InS(010), with [001] along [100], in 53.2 Å² and 172 atoms; the film is strained by +3.4% and −4.0% in the plane and +0.1% along its normal", "values": {"valence_offset_eV": -1.77, "conduction_offset_eV": 2.85, "work_of_separation_J_per_m2": 1.98, "shortest_distance_across_A": 2.15, "interface_dipole_eV": -1.13, "alignment": "straddling (type I), with the lower conduction edge in InS and the higher valence edge in InS"}, "standard_errors": {}, "definitions": {"valence_offset_eV": "The film's valence edge less the substrate's.", "conduction_offset_eV": "The film's conduction edge less the substrate's.", "work_of_separation_J_per_m2": "The energy to part the interface into two relaxed slabs, with the film still strained.", "shortest_distance_across_A": "The shortest distance between an atom of the substrate and one of the film.", "interface_dipole_eV": "How far joining raises the film's levels against the substrate's, from where a common vacuum level puts them."}, "search": ["the learned potential PET-MAD, with D3's dispersion, relaxed 32 placings, and has a work of separation of 2.04 J/m² for this one", "InS ends, before relaxing and in one cell of its face, in S, In at 0.4 Å, In at 2.9 Å", "BeSiN₂ ends, before relaxing and in one cell of its face, in Be₂Si₂N₄, Be₂Si₂N₄ at 0.9 Å, Be₂Si₂N₄ at 2.5 Å"], "other_endings": [], "bonding": "shortest distance across 2.15 Å (Si–S, the film's atom first); contacts within 1.17 times their covalent radii and 0.7 Å of both atoms' shortest: Si–S 3.8 per nm² at 2.15–2.21 Å, N–In 5.6 per nm² at 2.18–2.40 Å, Be–S 1.9 per nm² at 2.30 Å", "structure": {"cell_A": [[0.0, 4.488, 0.0], [-11.863, 0.0, 0.0], [0.0, 0.0, 56.0]], "symbols": "S In In S S In In S S In In S S In In S S In In S S In In S S In In S S In In S S In In S S In In S S In In S S In In S S In In S S In In S S In In S N N Be Be Si Si N N N N Si Si Be Be N N N N Be Be Si Si N N N N Si Si Be Be N N N N Be Be Si Si N N N N Si Si Be Be N N N N Be Be Si Si N N N Si N Si Be Be N N N N Be Be Si Si N N N Si N Si Be Be N N N N Be Be Si Si N N N Si N Si Be Be N N N N Be Be Si Si N N N Si N Si Be Be N N", "substrate_atoms": 60, "positions_from_the_learned_potential_A": [[-5.95, 1.84, 6.61], [-7.93, 0.79, 7.59], [-7.91, 3.92, 10.02], [-5.93, 2.33, 10.35], [-7.91, 0.08, 12.45], [-5.93, 1.68, 12.81], [-5.93, 2.8, 15.36], [-7.91, 4.4, 15.72], [-5.93, 2.16, 17.8], [-7.91, 0.56, 18.16], [-7.91, 3.93, 20.71], [-5.93, 2.33, 21.07], [-7.91, 0.08, 23.15], [-5.93, 1.68, 23.51], [-5.93, 2.8, 26.06], [-7.91, 4.4, 26.42], [-5.91, 2.15, 28.5], [-7.92, 0.56, 28.89], [-7.81, 4.2, 31.57], [-6.07, 2.31, 31.63], [-1.99, 1.84, 6.61], [-3.97, 0.79, 7.59], [-3.95, 3.92, 10.02], [-1.98, 2.33, 10.35], [-3.95, 0.08, 12.45], [-1.98, 1.68, 12.81], [-1.98, 2.8, 15.36], [-3.95, 4.4, 15.72], [-1.98, 2.16, 17.8], [-3.95, 0.56, 18.16], [-3.95, 3.93, 20.71], [-1.98, 2.33, 21.07], [-3.95, 0.08, 23.15], [-1.98, 1.68, 23.51], [-1.98, 2.8, 26.06], [-3.95, 4.4, 26.42], [-2.0, 2.15, 28.48], [-3.96, 0.52, 28.87], [-3.89, 3.99, 31.51], [-1.85, 2.28, 31.66], [-9.9, 1.84, 6.61], [-0.02, 0.79, 7.59], [-11.86, 3.92, 10.02], [-9.89, 2.33, 10.35], [0.0, 0.08, 12.45], [-9.89, 1.68, 12.81], [-9.89, 2.8, 15.36], [0.0, 4.4, 15.72], [-9.89, 2.16, 17.8], [0.0, 0.56, 18.16], [0.0, 3.93, 20.71], [-9.89, 2.33, 21.07], [0.0, 0.08, 23.15], [-9.89, 1.68, 23.51], [-9.89, 2.8, 26.06], [0.0, 4.4, 26.42], [-9.88, 2.19, 28.49], [-11.86, 0.61, 28.86], [-0.13, 4.1, 31.47], [-9.83, 2.47, 31.61], [-11.29, 2.34, 49.39], [-2.41, 2.41, 49.34], [-2.41, 3.95, 49.12], [-5.33, 3.99, 49.07], [-8.34, 3.99, 49.07], [-11.33, 3.93, 49.12], [-8.29, 2.38, 49.32], [-5.35, 2.42, 49.28], [-9.83, 0.17, 48.66], [-6.86, 0.16, 48.61], [-3.82, 1.89, 48.63], [-6.79, 1.9, 48.58], [-9.86, 1.85, 48.69], [-0.97, 1.84, 48.8], [-0.91, 0.14, 48.55], [-3.9, 0.15, 48.52], [-3.87, 2.38, 46.88], [-6.88, 2.38, 46.89], [-6.81, 4.08, 46.8], [-9.84, 4.08, 46.77], [-0.95, 4.11, 46.85], [-3.87, 4.09, 46.85], [-0.88, 2.4, 46.82], [-9.81, 2.39, 46.85], [-2.4, 0.15, 46.08], [-11.33, 0.16, 46.09], [-8.33, 1.88, 46.08], [-11.29, 1.89, 46.07], [-2.4, 1.87, 46.06], [-5.34, 1.86, 46.06], [-5.34, 0.14, 46.06], [-8.34, 0.15, 46.06], [-8.31, 2.39, 44.41], [-11.31, 2.38, 44.4], [-11.27, 4.1, 44.41], [-2.39, 4.09, 44.41], [-5.37, 4.11, 44.4], [-8.32, 4.11, 44.39], [-5.32, 2.38, 44.38], [-2.38, 2.38, 44.36], [-6.84, 0.13, 43.61], [-3.91, 0.14, 43.59], [-0.9, 1.87, 43.58], [-3.85, 1.87, 43.58], [-6.84, 1.85, 43.56], [-9.82, 1.85, 43.57], [-9.77, 0.13, 43.58], [-0.92, 0.14, 43.56], [-0.9, 2.39, 41.93], [-3.9, 2.38, 41.92], [-3.86, 4.1, 41.92], [-6.83, 4.09, 41.92], [-0.91, 4.11, 41.91], [-9.82, 4.11, 41.91], [-9.77, 2.38, 41.89], [-6.83, 2.38, 41.88], [-11.29, 0.13, 41.12], [-5.35, 1.87, 41.1], [-8.36, 0.14, 41.11], [-8.3, 1.87, 41.09], [-11.29, 1.85, 41.08], [-2.4, 1.85, 41.08], [-2.36, 0.13, 41.09], [-5.37, 0.14, 41.07], [-5.35, 2.39, 39.44], [-8.35, 2.38, 39.43], [-8.31, 4.1, 39.44], [-11.28, 4.09, 39.44], [-5.35, 4.11, 39.42], [-2.41, 4.11, 39.43], [-2.35, 2.38, 39.41], [-11.28, 2.38, 39.39], [-3.87, 0.13, 38.63], [-9.8, 1.87, 38.61], [-0.95, 0.14, 38.62], [-0.89, 1.87, 38.61], [-3.87, 1.85, 38.59], [-6.85, 1.85, 38.59], [-6.81, 0.13, 38.6], [-9.82, 0.14, 38.59], [-9.79, 2.39, 36.95], [-0.93, 2.38, 36.96], [-0.89, 4.09, 36.96], [-3.88, 4.08, 36.95], [-9.8, 4.12, 36.94], [-6.86, 4.11, 36.95], [-6.8, 2.38, 36.94], [-3.87, 2.37, 36.94], [-8.32, 0.14, 36.17], [-2.39, 1.86, 36.19], [-5.4, 0.13, 36.13], [-5.34, 1.85, 36.18], [-8.3, 1.85, 36.11], [-11.3, 1.85, 36.13], [-11.27, 0.14, 36.16], [-2.4, 0.14, 36.08], [-2.41, 2.38, 34.54], [-5.33, 2.36, 34.51], [-5.37, 4.08, 34.37], [-8.31, 4.12, 34.47], [-2.4, 4.1, 34.4], [-11.27, 4.14, 34.49], [-11.28, 2.41, 34.42], [-8.27, 2.41, 34.37], [-0.87, 0.15, 33.67], [-6.76, 1.83, 33.66], [-9.83, 0.19, 33.76], [-9.78, 1.87, 33.67], [-0.99, 1.83, 33.7], [-3.87, 1.72, 33.96], [-3.84, 0.14, 33.58], [-6.91, 0.14, 33.6]], "relaxed_positions_A": [[-5.95, 1.84, 6.61], [-7.93, 0.79, 7.59], [-7.91, 3.92, 10.02], [-5.93, 2.33, 10.35], [-7.91, 0.08, 12.45], [-5.93, 1.68, 12.81], [-5.93, 2.8, 15.36], [-7.91, 4.4, 15.72], [-5.93, 2.16, 17.8], [-7.91, 0.56, 18.16], [-7.91, 3.93, 20.71], [-5.93, 2.33, 21.07], [-7.91, 0.08, 23.15], [-5.93, 1.68, 23.51], [-5.93, 2.8, 26.06], [-7.91, 4.4, 26.42], [-5.92, 2.15, 28.49], [-7.91, 0.56, 28.88], [-7.79, 4.18, 31.56], [-6.05, 2.29, 31.64], [-1.99, 1.84, 6.61], [-3.97, 0.79, 7.59], [-3.95, 3.92, 10.02], [-1.98, 2.33, 10.35], [-3.95, 0.08, 12.45], [-1.98, 1.68, 12.81], [-1.98, 2.8, 15.36], [-3.95, 4.4, 15.72], [-1.98, 2.16, 17.8], [-3.95, 0.56, 18.16], [-3.95, 3.93, 20.71], [-1.98, 2.33, 21.07], [-3.95, 0.08, 23.15], [-1.98, 1.68, 23.51], [-1.98, 2.8, 26.06], [-3.95, 4.4, 26.42], [-1.99, 2.16, 28.48], [-3.95, 0.53, 28.87], [-3.89, 4.0, 31.51], [-1.88, 2.25, 31.66], [-9.9, 1.84, 6.61], [-0.02, 0.79, 7.59], [-11.86, 3.92, 10.02], [-9.89, 2.33, 10.35], [0.0, 0.08, 12.45], [-9.89, 1.68, 12.81], [-9.89, 2.8, 15.36], [0.0, 4.4, 15.72], [-9.89, 2.16, 17.8], [0.0, 0.56, 18.16], [0.0, 3.93, 20.71], [-9.89, 2.33, 21.07], [0.0, 0.08, 23.15], [-9.89, 1.68, 23.51], [-9.89, 2.8, 26.06], [0.0, 4.4, 26.42], [-9.88, 2.18, 28.49], [-11.85, 0.61, 28.85], [-0.17, 4.07, 31.46], [-9.85, 2.45, 31.62], [-11.3, 2.34, 49.43], [-2.41, 2.4, 49.38], [-2.41, 3.94, 49.15], [-5.34, 3.98, 49.11], [-8.35, 3.98, 49.1], [-11.33, 3.93, 49.16], [-8.29, 2.37, 49.35], [-5.35, 2.41, 49.31], [-9.83, 0.16, 48.69], [-6.86, 0.16, 48.65], [-3.83, 1.89, 48.66], [-6.79, 1.89, 48.62], [-9.86, 1.85, 48.72], [-0.97, 1.83, 48.83], [-0.91, 0.14, 48.58], [-3.9, 0.14, 48.55], [-3.88, 2.37, 46.91], [-6.88, 2.37, 46.92], [-6.81, 4.07, 46.84], [-9.84, 4.07, 46.81], [-0.95, 4.1, 46.89], [-3.88, 4.09, 46.89], [-0.89, 2.39, 46.85], [-9.82, 2.39, 46.88], [-2.41, 0.14, 46.11], [-11.33, 0.15, 46.12], [-8.33, 1.88, 46.11], [-11.3, 1.88, 46.1], [-2.4, 1.86, 46.09], [-5.34, 1.85, 46.09], [-5.34, 0.13, 46.09], [-8.34, 0.14, 46.09], [-8.31, 2.38, 44.45], [-11.32, 2.38, 44.44], [-11.28, 4.09, 44.44], [-2.39, 4.09, 44.44], [-5.37, 4.1, 44.43], [-8.32, 4.11, 44.43], [-5.32, 2.38, 44.41], [-2.38, 2.37, 44.4], [-6.84, 0.12, 43.64], [-3.92, 0.13, 43.63], [-0.9, 1.86, 43.62], [-3.86, 1.86, 43.61], [-6.84, 1.84, 43.6], [-9.82, 1.84, 43.6], [-9.78, 0.13, 43.61], [-0.92, 0.13, 43.6], [-0.9, 2.38, 41.96], [-3.9, 2.38, 41.95], [-3.86, 4.09, 41.96], [-6.84, 4.09, 41.96], [-0.91, 4.11, 41.94], [-9.82, 4.1, 41.95], [-9.77, 2.38, 41.93], [-6.83, 2.37, 41.91], [-11.29, 0.12, 41.15], [-5.35, 1.86, 41.13], [-8.36, 0.13, 41.14], [-8.3, 1.86, 41.13], [-11.29, 1.84, 41.11], [-2.4, 1.84, 41.12], [-2.36, 0.13, 41.12], [-5.37, 0.13, 41.11], [-5.35, 2.38, 39.48], [-8.35, 2.38, 39.47], [-8.31, 4.09, 39.47], [-11.29, 4.09, 39.47], [-5.36, 4.11, 39.45], [-2.41, 4.1, 39.46], [-2.36, 2.38, 39.44], [-11.28, 2.37, 39.43], [-3.87, 0.12, 38.67], [-9.8, 1.86, 38.64], [-0.95, 0.13, 38.66], [-0.89, 1.86, 38.64], [-3.88, 1.84, 38.63], [-6.85, 1.84, 38.63], [-6.81, 0.13, 38.64], [-9.82, 0.13, 38.62], [-9.79, 2.38, 36.98], [-0.93, 2.37, 36.98], [-0.9, 4.09, 36.98], [-3.88, 4.08, 36.97], [-9.8, 4.11, 36.96], [-6.86, 4.1, 36.97], [-6.81, 2.38, 36.97], [-3.88, 2.36, 36.97], [-8.32, 0.13, 36.2], [-2.39, 1.85, 36.21], [-5.4, 0.13, 36.15], [-5.35, 1.85, 36.19], [-8.3, 1.84, 36.13], [-11.3, 1.84, 36.15], [-11.28, 0.13, 36.18], [-2.4, 0.13, 36.1], [-2.41, 2.37, 34.56], [-5.34, 2.36, 34.53], [-5.37, 4.07, 34.39], [-8.32, 4.11, 34.48], [-2.4, 4.1, 34.42], [-11.28, 4.13, 34.51], [-11.29, 2.4, 34.45], [-8.27, 2.4, 34.4], [-0.87, 0.14, 33.69], [-6.76, 1.81, 33.68], [-9.83, 0.18, 33.8], [-9.79, 1.86, 33.69], [-0.98, 1.82, 33.74], [-3.87, 1.73, 33.94], [-3.84, 0.13, 33.6], [-6.92, 0.13, 33.61]], "largest_force_eV_per_A": 0.04}, "notes_on_the_results": {"warnings": ["Alone, the slab of BeSiN₂ has states deep in its gap, as a face that isn't fully reconstructed does. Its bare levels, the dipole and the work may therefore be far from a real surface's, and so may the line-up where the crystals hardly bond."]}, "run_times": ["structure search with the learned potential PET-MAD and D3 (172 atoms): 688 s on 16 vCPUs (AMD EPYC).", "r²SCAN+rVV10 potentials and edges of a bulk crystal in our DFT code, 2 runs (8 to 16 atoms): 6 to 10 s each on 16 vCPUs (AMD EPYC, Intel Xeon).", "HSE06 band edges of a bulk crystal in our DFT code, 2 runs (8 to 16 atoms): 7 to 8 s each on 16 vCPUs (AMD EPYC).", "r²SCAN+rVV10 relaxation of a slab in our DFT code, 3 runs (60 to 172 atoms): 38 to 243 s each on 16 vCPUs (AMD EPYC, Intel Xeon).", "r²SCAN+rVV10 single point of a slab in our DFT code, 3 runs (60 to 172 atoms): 27 to 327 s each on 16 vCPUs (AMD EPYC, Intel Xeon)."]}